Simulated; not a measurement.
{"formula": "BaSr2Si3O9", "space_group": "P-1", "property": "infrared spectrum", "method": {"name": "r²SCAN, from the harmonic vibrations at Γ and the Born charges", "program": "dft", "known_error": "In our tests of r²SCAN on 200 measured infrared and Raman lines of 41 crystals, half of the frequencies were within 1.6% and nine in ten within 7%, soft ones worst, but no intensity was compared with a measurement."}, "notes": ["By symmetry, the optical modes are 45Ag, seen in Raman spectra alone; and 42Au, seen in infrared spectra alone.", "Only a few kinds of bond are examined in naming a mode's motion, so it may also stretch others.", "The lines are at their harmonic, transverse frequencies. Stability away from Γ wasn't calculated. Intensities are areas, averaged over directions and for a mole of the formula as it's written. A relative one has the largest as 100, and is null where symmetry forbids the line. Only the main shares of the kinetic energy are given.", "The remaining notes are on the crystal's structure and ground state.", "The gap in r²SCAN is typically 20 to 30% too narrow, by our tests."], "caution": "Some of these results are doubtful; see the notes after them.", "structure": {"cell": {"a": 6.93, "b": 6.949, "c": 9.882, "alpha": 82.87, "beta": 69.8, "gamma": 77.03}, "sites": [["Ba", "2i", 0.1932, 0.0617, 0.1529], ["Sr", "2i", 0.2548, 0.736, 0.5019], ["Sr", "2i", 0.4307, 0.571, 0.831], ["Si", "2i", 0.013, 0.5597, 0.2025], ["Si", "2i", 0.2233, 0.2293, 0.5238], ["Si", "2i", 0.3415, 0.1058, 0.7853], ["O", "2i", 0.0029, 0.3526, 0.6421], ["O", "2i", 0.109, 0.2431, 0.8734], ["O", "2i", 0.1147, 0.6173, 0.761], ["O", "2i", 0.1532, 0.1209, 0.4207], ["O", "2i", 0.2496, 0.4932, 0.1012], ["O", "2i", 0.3081, 0.0535, 0.6361], ["O", "2i", 0.3824, 0.9149, 0.8875], ["O", "2i", 0.3903, 0.3684, 0.4488], ["O", "2i", 0.4764, 0.7708, 0.2482]], "relaxed_in": "r²SCAN", "starting_structure": "a guess, made by putting other elements into another crystal's structure, and relaxing or resizing it with learned potentials"}, "values": {"infrared_active_lines": 42, "strongest_line_cm-1": 974, "its_intensity_km_per_mol": 1066, "total_intensity_km_per_mol": 9171, "highest_polar_longitudinal_frequency_cm-1": 1093, "lines": [{"frequency_cm-1": 46, "symmetry": "Ag", "relative_intensity": null, "raman_active": true, "kinetic_energy": "Ba 87%"}, {"frequency_cm-1": 49, "symmetry": "Au", "relative_intensity": 3, "raman_active": false, "kinetic_energy": "Ba 43%, Sr 38%"}, {"frequency_cm-1": 67, "symmetry": "Au", "relative_intensity": 5, "raman_active": false, "kinetic_energy": "Sr 37%, Ba 35%, O 22%"}, {"frequency_cm-1": 67, "symmetry": "Ag", "relative_intensity": null, "raman_active": true, "kinetic_energy": "Sr 48%, Ba 29%, O 15%"}, {"frequency_cm-1": 78, "symmetry": "Ag", "relative_intensity": null, "raman_active": true, "kinetic_energy": "Sr 61%, O 17%"}, {"frequency_cm-1": 88, "symmetry": "Ag", "relative_intensity": null, "raman_active": true, "kinetic_energy": "Ba 50%, Sr 28%, O 18%"}, {"frequency_cm-1": 90, "symmetry": "Ag", "relative_intensity": null, "raman_active": true, "kinetic_energy": "Sr 40%, O 25%, Ba 20%"}, {"frequency_cm-1": 96, "symmetry": "Au", "relative_intensity": 2, "raman_active": false, "kinetic_energy": "Ba 40%, Sr 40%"}, {"frequency_cm-1": 99, "symmetry": "Ag", "relative_intensity": null, "raman_active": true, "kinetic_energy": "Ba 37%, O 28%, Sr 19%"}, {"frequency_cm-1": 108, "symmetry": "Au", "relative_intensity": 2, "raman_active": false, "kinetic_energy": "Sr 41%, Ba 40%"}, {"frequency_cm-1": 113, "symmetry": "Ag", "relative_intensity": null, "raman_active": true, "kinetic_energy": "Sr 43%, O 32%"}, {"frequency_cm-1": 120, "symmetry": "Au", "relative_intensity": 2, "raman_active": false, "kinetic_energy": "Sr 61%, Ba 20%"}, {"frequency_cm-1": 121, "symmetry": "Ag", "relative_intensity": null, "raman_active": true, "kinetic_energy": "Sr 66%, O 23%"}, {"frequency_cm-1": 124, "symmetry": "Ag", "relative_intensity": null, "raman_active": true, "kinetic_energy": "O 53%, Sr 29%, Si 16%"}, {"frequency_cm-1": 132, "symmetry": "Au", "relative_intensity": 17, "raman_active": false, "kinetic_energy": "O 55%, Sr 22%, Si 17%"}, {"frequency_cm-1": 135, "symmetry": "Au", "relative_intensity": 14, "raman_active": false, "kinetic_energy": "Sr 47%, O 28%, Ba 17%"}, {"frequency_cm-1": 144, "symmetry": "Ag", "relative_intensity": null, "raman_active": true, "kinetic_energy": "Sr 49%, Ba 25%, O 23%"}, {"frequency_cm-1": 145, "symmetry": "Au", "relative_intensity": 12, "raman_active": false, "kinetic_energy": "O 56%, Sr 27%"}, {"frequency_cm-1": 156, "symmetry": "Ag", "relative_intensity": null, "raman_active": true, "kinetic_energy": "O 44%, Si 20%, Sr 19%"}, {"frequency_cm-1": 167, "symmetry": "Au", "relative_intensity": 19, "raman_active": false, "kinetic_energy": "O 51%, Sr 32%"}, {"frequency_cm-1": 173, "symmetry": "Ag", "relative_intensity": null, "raman_active": true, "kinetic_energy": "Sr 64%, O 30%"}, {"frequency_cm-1": 176, "symmetry": "Au", "relative_intensity": 8, "raman_active": false, "kinetic_energy": "O 51%, Sr 27%"}, {"frequency_cm-1": 182, "symmetry": "Au", "relative_intensity": 5, "raman_active": false, "kinetic_energy": "O 60%, Sr 29%"}, {"frequency_cm-1": 185, "symmetry": "Ag", "relative_intensity": null, "raman_active": true, "kinetic_energy": "O 54%, Si 22%, Sr 21%", "motion": "turns Si₃O₉ groups"}, {"frequency_cm-1": 193, "symmetry": "Au", "relative_intensity": 0, "raman_active": false, "kinetic_energy": "O 88%", "motion": "bends Si₃O₉ groups"}, {"frequency_cm-1": 199, "symmetry": "Ag", "relative_intensity": null, "raman_active": true, "kinetic_energy": "O 66%, Sr 23%"}, {"frequency_cm-1": 211, "symmetry": "Ag", "relative_intensity": null, "raman_active": true, "kinetic_energy": "O 71%, Si 20%", "motion": "turns Si₃O₉ groups"}, {"frequency_cm-1": 214, "symmetry": "Au", "relative_intensity": 12, "raman_active": false, "kinetic_energy": "O 57%, Sr 31%"}, {"frequency_cm-1": 226, "symmetry": "Ag", "relative_intensity": null, "raman_active": true, "kinetic_energy": "O 71%, Sr 24%", "motion": "bends Si₃O₉ groups"}, {"frequency_cm-1": 231, "symmetry": "Au", "relative_intensity": 16, "raman_active": false, "kinetic_energy": "O 71%, Sr 23%", "motion": "bends Si₃O₉ groups"}, {"frequency_cm-1": 234, "symmetry": "Ag", "relative_intensity": null, "raman_active": true, "kinetic_energy": "O 56%, Sr 27%, Si 16%"}, {"frequency_cm-1": 238, "symmetry": "Au", "relative_intensity": 9, "raman_active": false, "kinetic_energy": "O 50%, Sr 28%, Si 22%"}, {"frequency_cm-1": 241, "symmetry": "Ag", "relative_intensity": null, "raman_active": true, "kinetic_energy": "O 84%", "motion": "bends Si₃O₉ groups"}, {"frequency_cm-1": 282, "symmetry": "Au", "relative_intensity": 3, "raman_active": false, "kinetic_energy": "O 81%, Si 16%", "motion": "bends Si₃O₉ groups"}, {"frequency_cm-1": 283, "symmetry": "Ag", "relative_intensity": null, "raman_active": true, "kinetic_energy": "O 82%, Si 17%", "motion": "bends Si₃O₉ groups"}, {"frequency_cm-1": 290, "symmetry": "Au", "relative_intensity": 5, "raman_active": false, "kinetic_energy": "O 81%, Si 18%", "motion": "bends Si₃O₉ groups"}, {"frequency_cm-1": 292, "symmetry": "Ag", "relative_intensity": null, "raman_active": true, "kinetic_energy": "O 82%, Si 17%", "motion": "bends Si₃O₉ groups"}, {"frequency_cm-1": 308, "symmetry": "Au", "relative_intensity": 5, "raman_active": false, "kinetic_energy": "O 97%", "motion": "bends Si₃O₉ groups"}, {"frequency_cm-1": 312, "symmetry": "Ag", "relative_intensity": null, "raman_active": true, "kinetic_energy": "O 93%", "motion": "bends Si₃O₉ groups"}, {"frequency_cm-1": 326, "symmetry": "Ag", "relative_intensity": null, "raman_active": true, "kinetic_energy": "O 92%", "motion": "bends Si₃O₉ groups"}, {"frequency_cm-1": 334, "symmetry": "Au", "relative_intensity": 12, "raman_active": false, "kinetic_energy": "O 91%", "motion": "bends Si₃O₉ groups"}, {"frequency_cm-1": 342, "symmetry": "Ag", "relative_intensity": null, "raman_active": true, "kinetic_energy": "O 96%", "motion": "bends Si₃O₉ groups"}, {"frequency_cm-1": 342, "symmetry": "Au", "relative_intensity": 0, "raman_active": false, "kinetic_energy": "O 85%", "motion": "bends Si₃O₉ groups"}, {"frequency_cm-1": 360, "symmetry": "Ag", "relative_intensity": null, "raman_active": true, "kinetic_energy": "O 80%, Si 17%", "motion": "bends Si₃O₉ groups"}, {"frequency_cm-1": 365, "symmetry": "Ag", "relative_intensity": null, "raman_active": true, "kinetic_energy": "O 78%, Si 20%", "motion": "bends Si₃O₉ groups"}, {"frequency_cm-1": 374, "symmetry": "Au", "relative_intensity": 8, "raman_active": false, "kinetic_energy": "O 85%", "motion": "bends Si₃O₉ groups"}, {"frequency_cm-1": 377, "symmetry": "Au", "relative_intensity": 5, "raman_active": false, "kinetic_energy": "O 83%, Si 15%", "motion": "bends Si₃O₉ groups"}, {"frequency_cm-1": 385, "symmetry": "Au", "relative_intensity": 9, "raman_active": false, "kinetic_energy": "O 70%, Si 27%", "motion": "bends Si₃O₉ groups"}, {"frequency_cm-1": 396, "symmetry": "Ag", "relative_intensity": null, "raman_active": true, "kinetic_energy": "O 75%, Si 22%", "motion": "bends Si₃O₉ groups"}, {"frequency_cm-1": 441, "symmetry": "Ag", "relative_intensity": null, "raman_active": true, "kinetic_energy": "O 63%, Si 36%", "motion": "bends Si₃O₉ groups"}, {"frequency_cm-1": 453, "symmetry": "Au", "relative_intensity": 21, "raman_active": false, "kinetic_energy": "O 65%, Si 34%", "motion": "bends Si₃O₉ groups"}, {"frequency_cm-1": 455, "symmetry": "Au", "relative_intensity": 15, "raman_active": false, "kinetic_energy": "O 70%, Si 29%", "motion": "bends Si₃O₉ groups"}, {"frequency_cm-1": 458, "symmetry": "Ag", "relative_intensity": null, "raman_active": true, "kinetic_energy": "O 75%, Si 25%", "motion": "bends Si₃O₉ groups"}, {"frequency_cm-1": 465, "symmetry": "Au", "relative_intensity": 17, "raman_active": false, "kinetic_energy": "O 77%, Si 22%", "motion": "bends Si₃O₉ groups"}, {"frequency_cm-1": 465, "symmetry": "Ag", "relative_intensity": null, "raman_active": true, "kinetic_energy": "O 77%, Si 22%", "motion": "bends Si₃O₉ groups"}, {"frequency_cm-1": 475, "symmetry": "Au", "relative_intensity": 27, "raman_active": false, "kinetic_energy": "O 76%, Si 23%", "motion": "bends Si₃O₉ groups"}, {"frequency_cm-1": 483, "symmetry": "Au", "relative_intensity": 10, "raman_active": false, "kinetic_energy": "O 79%, Si 20%", "motion": "bends Si₃O₉ groups"}, {"frequency_cm-1": 484, "symmetry": "Ag", "relative_intensity": null, "raman_active": true, "kinetic_energy": "O 70%, Si 29%", "motion": "bends Si₃O₉ groups"}, {"frequency_cm-1": 486, "symmetry": "Ag", "relative_intensity": null, "raman_active": true, "kinetic_energy": "O 84%, Si 15%", "motion": "bends Si₃O₉ groups"}, {"frequency_cm-1": 493, "symmetry": "Au", "relative_intensity": 5, "raman_active": false, "kinetic_energy": "O 85%", "motion": "bends Si₃O₉ groups"}, {"frequency_cm-1": 495, "symmetry": "Ag", "relative_intensity": null, "raman_active": true, "kinetic_energy": "O 84%", "motion": "bends Si₃O₉ groups"}, {"frequency_cm-1": 566, "symmetry": "Au", "relative_intensity": 3, "raman_active": false, "kinetic_energy": "O 67%, Si 32%", "motion": "bends Si₃O₉ groups"}, {"frequency_cm-1": 573, "symmetry": "Ag", "relative_intensity": null, "raman_active": true, "kinetic_energy": "O 69%, Si 31%", "motion": "bends Si₃O₉ groups"}, {"frequency_cm-1": 635, "symmetry": "Ag", "relative_intensity": null, "raman_active": true, "kinetic_energy": "O 80%, Si 20%", "motion": "stretches Si–O symmetrically"}, {"frequency_cm-1": 638, "symmetry": "Au", "relative_intensity": 13, "raman_active": false, "kinetic_energy": "O 80%, Si 20%", "motion": "stretches Si–O symmetrically"}, {"frequency_cm-1": 679, "symmetry": "Au", "relative_intensity": 47, "raman_active": false, "kinetic_energy": "Si 53%, O 47%", "motion": "stretches Si–O"}, {"frequency_cm-1": 712, "symmetry": "Au", "relative_intensity": 47, "raman_active": false, "kinetic_energy": "Si 53%, O 47%", "motion": "stretches Si–O"}, {"frequency_cm-1": 715, "symmetry": "Ag", "relative_intensity": null, "raman_active": true, "kinetic_energy": "Si 51%, O 49%", "motion": "stretches Si–O"}, {"frequency_cm-1": 721, "symmetry": "Ag", "relative_intensity": null, "raman_active": true, "kinetic_energy": "O 50%, Si 50%", "motion": "stretches Si–O"}, {"frequency_cm-1": 829, "symmetry": "Au", "relative_intensity": 0, "raman_active": false, "kinetic_energy": "O 81%, Si 19%", "motion": "stretches Si–O antisymmetrically"}, {"frequency_cm-1": 830, "symmetry": "Ag", "relative_intensity": null, "raman_active": true, "kinetic_energy": "O 81%, Si 19%", "motion": "stretches Si–O antisymmetrically"}, {"frequency_cm-1": 907, "symmetry": "Au", "relative_intensity": 67, "raman_active": false, "kinetic_energy": "O 85%", "motion": "stretches Si–O"}, {"frequency_cm-1": 911, "symmetry": "Au", "relative_intensity": 42, "raman_active": false, "kinetic_energy": "O 90%", "motion": "stretches Si–O"}, {"frequency_cm-1": 913, "symmetry": "Ag", "relative_intensity": null, "raman_active": true, "kinetic_energy": "O 85%, Si 15%", "motion": "stretches Si–O"}, {"frequency_cm-1": 916, "symmetry": "Ag", "relative_intensity": null, "raman_active": true, "kinetic_energy": "O 64%, Si 35%", "motion": "stretches Si–O"}, {"frequency_cm-1": 926, "symmetry": "Ag", "relative_intensity": null, "raman_active": true, "kinetic_energy": "O 84%, Si 16%", "motion": "stretches Si–O"}, {"frequency_cm-1": 934, "symmetry": "Au", "relative_intensity": 43, "raman_active": false, "kinetic_energy": "O 65%, Si 35%", "motion": "stretches Si–O"}, {"frequency_cm-1": 939, "symmetry": "Ag", "relative_intensity": null, "raman_active": true, "kinetic_energy": "O 66%, Si 34%", "motion": "stretches Si–O"}, {"frequency_cm-1": 944, "symmetry": "Au", "relative_intensity": 90, "raman_active": false, "kinetic_energy": "O 63%, Si 37%", "motion": "stretches Si–O"}, {"frequency_cm-1": 974, "symmetry": "Au", "relative_intensity": 100, "raman_active": false, "kinetic_energy": "O 60%, Si 40%", "motion": "stretches Si–O"}, {"frequency_cm-1": 981, "symmetry": "Ag", "relative_intensity": null, "raman_active": true, "kinetic_energy": "O 62%, Si 38%", "motion": "stretches Si–O"}, {"frequency_cm-1": 1000, "symmetry": "Ag", "relative_intensity": null, "raman_active": true, "kinetic_energy": "O 54%, Si 46%", "motion": "stretches Si–O antisymmetrically"}, {"frequency_cm-1": 1004, "symmetry": "Au", "relative_intensity": 29, "raman_active": false, "kinetic_energy": "O 54%, Si 46%", "motion": "stretches Si–O antisymmetrically"}, {"frequency_cm-1": 1012, "symmetry": "Au", "relative_intensity": 25, "raman_active": false, "kinetic_energy": "O 55%, Si 45%", "motion": "stretches Si–O"}, {"frequency_cm-1": 1029, "symmetry": "Ag", "relative_intensity": null, "raman_active": true, "kinetic_energy": "O 56%, Si 44%", "motion": "stretches Si–O"}, {"frequency_cm-1": 1029, "symmetry": "Au", "relative_intensity": 86, "raman_active": false, "kinetic_energy": "O 53%, Si 47%", "motion": "stretches Si–O antisymmetrically"}, {"frequency_cm-1": 1045, "symmetry": "Ag", "relative_intensity": null, "raman_active": true, "kinetic_energy": "O 52%, Si 48%", "motion": "stretches Si–O antisymmetrically"}]}, "ground_state": {"method": "r²SCAN", "program": "dft", "energy_above_hull_meV_per_atom": 2, "magnetic_order": "none"}, "notes_on_the_results": {"notes": ["The second strongest line, at 944 cm⁻¹, is 90% as strong as the strongest, so a small error could make them change places.", "The Born charges, as means over directions and each element's atoms, are 2.68 for Ba, 2.48 for Sr, 2.95 for Si and −1.83 for O. A line's dipole needn't follow from the mean Born charges, since their principal values run from −2.66 to −1.21 for O."]}, "run_times": {"this_property": ["r²SCAN DFPT Γ-point phonons, permittivity and Born charges with their ground state (30 atoms, 24 k-points, further k-points of its own for the field's response): 3.7 min on 16 vCPUs (Intel Xeon)."]}}